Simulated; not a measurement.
{"material": "Pm-3m ErMg(100) on Pmc2₁ AlGaN₂(100) [wurtzite (11-20)]", "family": "metals on semiconductors and insulators", "design": {"substrate": "AlGaN2", "film": "ErMg", "fit": 1}, "method": "One abrupt interface between two stoichiometric slabs in vacuum, at 0 K, with the film strained to the substrate. Indices are on the axes of each space group's standard setting. Each crystal was relaxed beforehand in r²SCAN+rVV10 in VASP. The learned potential PET-MAD ranked its faces and endings, and with D3 chose the arrangement, and but for magnetic metals and some other magnets set the film's thinning and inner displacements and each slab's far face, which DFT holds as they are. r²SCAN+rVV10 in our DFT code (PAW, 480 eV, dipole correction) relaxed up to 6 Å on each side of the interface, and the same atoms of each slab alone, for up to three pairs of endings. The values are those of the pair with the highest work of separation less the cost of its two cuts, which is the potential's less what the bare slabs gain in DFT. Band edges are those of the unstrained bulk crystals in HSE06, plus any spin–orbit shift from r²SCAN in VASP, lined up by the atoms' potentials in each slab's middle, and followed to the interface along any field there.", "check_against_measurements": {"summary": "The barriers were compared with published measurements on 249 pairs, whatever face was measured and with a pair's two barriers related by its measured gap, and were 0.45 eV off for electrons and 0.53 for holes (root mean square), with the largest misses on wide gaps. Their differences between two substrates under one metal beat predicting none, though for electrons only narrowly without the gaps of over 5 eV, but those between two metals on one substrate didn't: they were 0.44 eV off against 0.38, though 70% of those measured at 0.2 eV or more had the right sign. The works were compared with those of 62 pairs, mostly from liquid drops on ceramics or glass and then raised by 28% (the median by which the solid metals' calculated surface energies exceed their liquids' measured surface tensions), and were 0.76 J/m² too high on average, most of all on nitrides, SiC and diamond, and their differences were worse than predicting none (1.04 against 0.54 J/m²). The dipole is unchecked. Where two metals' barriers were calculated to differ by 0.65 eV or more, the measured difference was typically a third of that, so a ranking of metals is the calculation's, and may not hold in real contacts. The 25 electron barriers that were calculated at 0.6 eV or less, with 1.5 eV or more for holes, were 0.5 eV too low on average. About a fifth of the library was added after this comparison: most of its magnets, ordered alloys and semimetals, every crystal of over 24 atoms, and those with Pr, Nd or a noble gas. Eleven electron barriers with those metals, seven of them Cr's, were then 0.77 eV off, or 0.43 without Cr on BN, which was 2.2 eV too low. Three more were stopped unfinished.", "properties": {"electron barrier": {"bar": "missed, with an error in a change of substrate of 0.63 eV, against a bar of 0.40 and 1.31 for predicting no change", "least_change_taken_as_resolved": "0.65 eV"}, "hole barrier": {"bar": "missed, with an error in a change of substrate of 0.80 eV, against a bar of 0.40 and 1.71 for predicting no change", "least_change_taken_as_resolved": "0.8 eV"}}, "failed": {"a barrier's change between two metals on one substrate": "an error of 0.44 eV, against a bar of 0.40 and 0.38 for predicting no change", "work of separation": "an error in a change of 1.04 J/m², against a bar of 0.45 and 0.54 for predicting no change"}}, "warnings": ["The 4f electrons of Er are held in the core, as for a trivalent atom, by pslibrary's PAW files with an added f projector that was set by agreement with VASP.", "AlGaN₂ is a small ordered cell, which stands for a crystal whose mixed atoms are usually disordered. Its gap and band edges may differ from a random one's by a few tenths of an eV.", "Nothing tests whether the two crystals would react, or whether this interface could be grown. Other faces, endings or oxygen contents can give very different values."], "caution": "Some of these results are doubtful; see the notes after them.", "substrate": {"formula": "AlGaN2", "space_group": "Pmc2_1", "lattice_lengths_A": [3.141, 5.435, 5.088], "face": "(100)", "cells_in_the_ending": 1, "outer_planes_before_relaxing": "Ga₂N₂, Al₂N₂ at 1.6 Å", "hse06_gap_eV": 4.39, "r2scan_rvv10_gap_without_spin_orbit_coupling_eV": 3.55, "spin_orbit_coupling_included": true, "bare_ionisation_energy_eV": 6.97, "bare_electron_affinity_eV": 2.58}, "film": {"formula": "ErMg", "space_group": "Pm-3m", "lattice_lengths_A": [3.749, 3.749, 3.749], "face": "(100)", "cells_in_the_ending": 1, "outer_planes_before_relaxing": "Er, Mg at 1.9 Å", "note": "The lattice lengths are the unstrained crystal's, and the bare levels the strained film's.", "bare_work_function_eV": 3.1}, "fit": "2 cells of ErMg(100) on 1 of AlGaN₂(100), with [01-1] along [001], in 27.7 Å² and 64 atoms; the film is strained by +2.5% and −4.0% in the plane and +1.5% along its normal", "values": {"electron_barrier_eV": 2.0, "hole_barrier_eV": 2.39, "work_of_separation_J_per_m2": 3.79, "shortest_distance_across_A": 2.13, "interface_dipole_eV": -1.48}, "standard_errors": {}, "definitions": {"electron_barrier_eV": "The substrate's conduction edge less the Fermi level.", "hole_barrier_eV": "The Fermi level less the substrate's valence edge.", "work_of_separation_J_per_m2": "The energy to part the interface into two relaxed slabs, with the film still strained.", "shortest_distance_across_A": "The shortest distance between an atom of the substrate and one of the film.", "interface_dipole_eV": "How far joining raises the film's levels against the substrate's, from where a common vacuum level puts them."}, "search": ["the learned potential PET-MAD, with D3's dispersion, relaxed 32 placings of 4 pairs of endings, and has a work of separation of 3.56 J/m² for this one", "AlGaN₂ ends, before relaxing and in one cell of its face, in Ga₂N₂, Al₂N₂ at 1.6 Å", "ErMg ends, before relaxing and in one cell of its face, in Er, Mg at 1.9 Å", "AlGaN₂'s indices are on its ordered cell's axes, and its (100) is the (11-20) face of its parent wurtzite", "the potential has no spin, and was given Y in place of Er"], "other_endings": ["in the same DFT with AlGaN₂ ending in Al₂N₂, Ga₂N₂ at 1.6 Å, which ranks 0.48 J/m² behind: electron barrier 1.63 eV, hole barrier 2.75 eV, dipole −0.83 eV and work of separation 3.31 J/m² (its joined cell's furthest atom, of Er, moved 0.10 Å)", "in the same DFT with ErMg ending in Mg, Er at 1.9 Å, which ranks 1.45 J/m² behind: electron barrier 2.48 eV, hole barrier 1.91 eV, dipole −1.53 eV and work of separation 2.35 J/m² (its joined cell's furthest atom, of Mg, moved 0.42 Å)"], "bonding": "shortest distance across 2.13 Å (Er–N, the film's atom first); contacts within 1.17 times their covalent radii and 0.7 Å of both atoms' shortest: Er–N 7.2 per nm² at 2.13 Å", "structure": {"cell_A": [[5.088, 0.0, 0.0], [0.0, 5.435, 0.0], [0.0, 0.0, 46.08]], "symbols": "Al Al N N Ga Ga N N Al Al N N Ga Ga N N Al Al N N Ga Ga N N Al Al N N Ga Ga N N Al Al N N Ga Ga N N Al Al N N Ga Ga N N Mg Er Mg Er Mg Er Mg Er Mg Er Mg Er Mg Er Mg Er", "substrate_atoms": 48, "positions_from_the_learned_potential_A": [[2.45, 3.44, 6.76], [4.99, 1.99, 6.76], [0.69, 3.59, 6.55], [3.23, 1.84, 6.55], [0.01, 4.53, 8.07], [2.55, 0.9, 8.07], [3.14, 4.5, 8.12], [0.6, 0.94, 8.12], [2.55, 3.61, 9.71], [0.0, 1.82, 9.71], [0.65, 3.59, 9.68], [3.19, 1.84, 9.68], [0.0, 4.52, 11.26], [2.55, 0.91, 11.26], [3.13, 4.49, 11.26], [0.59, 0.94, 11.26], [2.54, 3.62, 12.83], [5.09, 1.82, 12.83], [0.66, 3.58, 12.83], [3.2, 1.85, 12.83], [5.09, 4.52, 14.4], [2.54, 0.92, 14.4], [3.12, 4.49, 14.4], [0.58, 0.94, 14.4], [2.54, 3.62, 15.97], [5.09, 1.82, 15.97], [0.66, 3.58, 15.97], [3.2, 1.85, 15.97], [5.09, 4.52, 17.54], [2.54, 0.92, 17.54], [3.12, 4.49, 17.54], [0.58, 0.94, 17.54], [2.54, 3.62, 19.1], [5.08, 1.82, 19.1], [0.65, 3.58, 19.12], [3.19, 1.85, 19.12], [5.08, 4.52, 20.67], [2.54, 0.91, 20.67], [3.13, 4.5, 20.66], [0.58, 0.94, 20.66], [2.55, 3.64, 22.22], [0.0, 1.8, 22.22], [0.66, 3.56, 22.26], [3.2, 1.87, 22.26], [0.02, 4.44, 23.86], [2.57, 0.99, 23.86], [3.15, 4.55, 23.74], [0.6, 0.89, 23.74], [0.17, 4.07, 39.53], [0.17, 1.36, 37.52], [0.17, 4.08, 35.55], [0.17, 1.36, 33.61], [0.17, 4.08, 31.71], [0.17, 1.38, 29.75], [0.16, 4.18, 27.78], [0.18, 1.44, 25.78], [2.72, 1.36, 39.53], [2.71, 4.08, 37.52], [2.72, 1.36, 35.55], [2.71, 4.08, 33.61], [2.71, 1.36, 31.71], [2.71, 4.05, 29.75], [2.7, 1.25, 27.78], [2.73, 3.99, 25.78]], "relaxed_positions_A": [[2.45, 3.44, 6.76], [4.99, 1.99, 6.76], [0.69, 3.59, 6.55], [3.23, 1.84, 6.55], [0.01, 4.53, 8.07], [2.55, 0.9, 8.07], [3.14, 4.5, 8.12], [0.6, 0.94, 8.12], [2.55, 3.61, 9.71], [0.0, 1.82, 9.71], [0.65, 3.59, 9.68], [3.19, 1.84, 9.68], [0.0, 4.52, 11.26], [2.55, 0.91, 11.26], [3.13, 4.49, 11.26], [0.59, 0.94, 11.26], [2.54, 3.62, 12.83], [5.09, 1.82, 12.83], [0.66, 3.58, 12.83], [3.2, 1.85, 12.83], [5.09, 4.52, 14.4], [2.54, 0.92, 14.4], [3.12, 4.49, 14.4], [0.58, 0.94, 14.4], [2.54, 3.62, 15.97], [5.09, 1.82, 15.97], [0.66, 3.58, 15.97], [3.2, 1.85, 15.97], [5.09, 4.52, 17.54], [2.54, 0.92, 17.54], [3.12, 4.49, 17.54], [0.58, 0.94, 17.54], [2.54, 3.62, 19.11], [5.08, 1.82, 19.11], [0.65, 3.58, 19.12], [3.19, 1.85, 19.12], [5.08, 4.52, 20.69], [2.54, 0.91, 20.69], [3.12, 4.5, 20.67], [0.58, 0.94, 20.67], [2.55, 3.64, 22.24], [0.01, 1.8, 22.24], [0.66, 3.56, 22.26], [3.21, 1.87, 22.26], [0.04, 4.42, 23.9], [2.59, 1.02, 23.9], [3.16, 4.55, 23.75], [0.61, 0.88, 23.75], [0.18, 4.07, 39.27], [0.18, 1.36, 37.26], [0.18, 4.08, 35.29], [0.18, 1.36, 33.35], [0.18, 4.08, 31.45], [0.18, 1.39, 29.56], [0.18, 4.16, 27.7], [0.2, 1.43, 25.76], [2.72, 1.36, 39.27], [2.72, 4.08, 37.26], [2.72, 1.36, 35.29], [2.72, 4.08, 33.35], [2.72, 1.36, 31.45], [2.72, 4.04, 29.56], [2.72, 1.27, 27.7], [2.74, 4.01, 25.76]], "largest_force_eV_per_A": 0.079}, "notes_on_the_results": {"known_limit": "Under AlGaN₂(100), the ordered cell's planes have unlike shares of its two mixed elements, where a random alloy's are alike. So the bare levels and the values there belong to that ordering and ending, and needn't be the alloy's. Against measurements of liquid metals on crystals with a gap, this method's works of separation did worse than predicting no change. They are those of ideal, clean faces, and can be many times the measured ones, above all on diamond, SiC and nitrides. Where our DFT code holds a lanthanide's 4f shell in the core, it uses pslibrary's PAW files with an added f projector. That projector was set by agreement with VASP, so a repeat in VASP isn't wholly independent."}, "run_times": ["structure search with the learned potential PET-MAD and D3 (64 atoms): 172 s on 16 vCPUs (AMD EPYC).", "r²SCAN+rVV10 potentials and edges of a bulk crystal in our DFT code (8 atoms): 5 s on 16 vCPUs (AMD EPYC).", "HSE06 band edges of a bulk crystal in our DFT code (8 atoms): 7 s on 16 vCPUs (AMD EPYC).", "r²SCAN+rVV10 relaxation of a slab in our DFT code, 7 runs (16 to 64 atoms): 22 to 213 s each on 16 vCPUs (AMD EPYC, Intel Xeon).", "r²SCAN+rVV10 single point of a slab in our DFT code, 7 runs (16 to 64 atoms): 16 to 132 s each on 16 vCPUs (AMD EPYC, Intel Xeon)."]}